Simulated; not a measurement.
{"series": "Thermal ALD on TiN(100) with (CH3)3CNH2", "what_changes": "the metal's precursor", "about": "These values are gathered from the members' own records, and the series may have further members that aren't given here. A pair of members is compared in the methods that have both. The methods disagree on it if two put it in opposite orders, each by more than any stated margin, and it's otherwise too close to tell if one is within that margin. Signs are counted likewise. A percentage is null where the mean size is within the margin. Agreement between methods doesn't show that they're right.", "quantities": [{"quantity": "the lowest temperature at which the film grows, limited or not, in K", "methods_and_checks": ["Our own mean-field simulations of thermal ALD on one face of the film, every 25 °C from 50 to 650 °C, with rate constants from plane-wave DFT: rev-vdW-DF2's structures and vibrations, and each functional's single points. Doses are 10 Pa of the precursor for 2 s and 100 Pa of each co-reactant for 10 s. optB88-vdW is close kin to rev-vdW-DF2, and RPBE has no dispersion, which can give a molecule a false barrier to landing. The model has only the film's own surface and buries free carbon only where a quantity says so, so it can miss the decomposition that ends a real window. It assumes that by-products never return, so that an uphill cycle can run, that a dose of Si or B limits itself, and that just one layer of a compound film can react in a cycle, and mixes freely. It also assumes that H and a co-reactant's own species don't crowd the precursor's, though in DFT's layers they do. Many windows rest on that, so a note gives rev-vdW-DF2's value with shared crowding where it differs. Each cycle has its own list of steps, whose choice can change a carbon-bearing precursor's growth hundreds of times, and decide whether there is any. A full layer can jam, since a step's products need their whole size in it, which can give a false lack of growth. Growth can be very sensitive to those sizes: making one residue 7% smaller cut one cycle's a hundredfold, and giving fragments that differ only in H their own sizes, in place of one, moved some onsets by over 200 K, in several functionals alike. Growth counts as the film's where it's near its composition, the precursor doesn't go on depositing with its residues, and no one foreign solid stays favoured, with over one atom a nm² of its foreign elements on the face, through all the doses (in unlimited growth, the precursor's) of the last cycle, or of most of the last ones where they swing. One usually is after some dose, so a real film may be impure. Growth doesn't count as self-limited where a longer dose of the precursor, or of a co-reactant with Al or Zn, was found to raise the deposit steeply, to several layers. All four functionals put every checked deposition from a halide, a carbonyl or RuO4 too far uphill, by about half of its enthalpy's mean size, so a lack of growth, or etching, may be false even where they agree. This model missed our pass mark against published processes (70% of each outcome right, and temperatures within 50 K, better than guessing their median and 75% in order). So did an earlier version, whose cases guided its changes. It ran at its own doses, on flat faces, and is fitted to no case, but wasn't built blind to any. Growth counted, self-limited or not, at any temperature that the paper tried, unless one foreign solid stayed favoured. The figures are rev-vdW-DF2's. Its new cases are too few for a pass. Of 6 processes that grew the metal, it grew it in 3, but all of those are just old cases with one more dose. In 6 that grew an oxide or a nitride, it grew no metal, but nothing else either. For 7 precursors, its temperatures of decomposition were a mean 219 K from the published ones (42% of the absolute temperature; +162 K with its sign), or 120 K (23%; +40 K) if their carbon can become graphite, against 85 K for guessing their median. Many of the published ones are only upper bounds, and one is disputed. On the old cases, which are no test of the changes, it grew the metal in 19 of the 24 that did (RPBE in 4, and rev-vdW-DF2 in 2 if every adsorbate crowds every other), and wrongly in 3 of the 11 that didn't. It was off by 78 K (16%; +58 K) in 18 lowest reported temperatures of growth, against 47 K for guessing, and by 267 K (50%; +255 K) in 8 of decomposition, or 126 K (24%; +37 K) with graphite, against 86 K. Temperatures outside 50 to 650 °C count as those ends, and without graphite 9 of the 15 precursors didn't decompose below 650 °C. Most of the processes that grew the metal burn the ligands of Ru, Rh or Ir, and none confirms the model's growth from a chloride, or of a silicide or an aluminide. The model also missed our pass mark on published processes for Co, Cu, Ni, Pt, W and four nitrides, with no silicide or aluminide among them. They were listed beforehand, but the model was then changed after runs on closely related cycles, and a few weren't calculated. In rev-vdW-DF2 it grew the metal in 13 of 15 that did (7 if every adsorbate crowds every other, and 4 in RPBE), though two of those were only a Cu precursor's own decomposition. The count stayed at 13 until more of nitrogen's steps were added, which made it 14, but that came after these results had been seen, so the gain is no test. It grew the metal in just 2 of 12 more that had been set aside as poorer tests. It grew a conducting nitride in 2 of 10 that did, and only from 450 °C. Of 28 that gave an oxide, another nitride or nothing, it wrongly grew the conductor in 11 (4 with that crowding), and nothing in 14. With O₂ or O₃ as the only co-reactant, all 12 processes of Co, Cu, Ni and W really gave oxides, but it gave the metal in 7. It was off by a mean 122 K (23% of the absolute temperature; +89 K with its sign) in 11 lowest reported temperatures of growth, most of all on the nitrides, against 79 K for guessing their median. In 11 temperatures of decomposition, many only bounds and none on Cu or Ni, it was off by 264 K (51%; +264 K), or 135 K (26%; +84 K) with graphite, against 66 K. Those figures count as 650 °C the 2 that didn't grow below that, and the 7 that didn't decompose (1 with graphite)."], "members": [{"member": "Ti(C6H6)2", "note": "None up to 923 K in RPBE. With shared crowding, 623 K. The cycles already deposit from 623 K in rev-vdW-DF2 (solid TiC) and 573 K in r²SCAN+rVV10 (solid C), and only the favouring of that solid keeps this from counting. How much of it would form wasn't calculated. At 400 °C rev-vdW-DF2 favours solid TiC after Ti(C6H6)2, by 0.64 eV an atom. The model keeps such atoms on top, for another dose to remove, so a real film may be less pure, or that solid. On a nitride the model has only some of the states through which a real cycle may run, and the metal has to lose its halogens and organic ligands before it joins the film. That can decide the outcome, so a lack of growth may be false. In rev-vdW-DF2 a deposit of another composition grows at 450 to 650 °C, which doesn't count as the film. At 450 °C the solids gain 0.43 N for each Ti. Any metal from the precursor by itself grows at this compound face's rates, though it would soon cover the face, so such growth may be false. The precursor's carbon has no sink in the model's main runs, so any that stays shuts the face, and limits the growth by assumption. A lack of deposition by the precursor alone, or a window's upper end, is therefore no sign that it's stable. In the other limit, if its carbon can also become graphite with no barrier, which may be too easy, the precursor alone first goes on depositing at 475 °C in rev-vdW-DF2. Only bare C atoms and chains become graphite, so any other fragments can jam the face, and delay that by over 100 K. ", "rev-vdW-DF2": 648.0, "optB88-vdW": 573.0}, {"member": "Ti(CH3)2Cp2", "note": "None up to 923 K in rev-vdW-DF2, optB88-vdW and RPBE. The cycles already deposit from 573 K in optB88-vdW (solid C), and only the favouring of that solid keeps this from counting. How much of it would form wasn't calculated. On a nitride the model has only some of the states through which a real cycle may run, and the metal has to lose its halogens and organic ligands before it joins the film. That can decide the outcome, so a lack of growth may be false. In rev-vdW-DF2 a deposit of another composition grows at 450 to 650 °C, which doesn't count as the film. At 450 °C the solids gain 0.095 N for each Ti. The precursor's carbon has no sink in the model's main runs, so any that stays shuts the face, and limits the growth by assumption. A lack of deposition by the precursor alone, or a window's upper end, is therefore no sign that it's stable. In the other limit, if its carbon can also become graphite with no barrier, which may be too easy, the precursor alone still stops up to 650 °C in rev-vdW-DF2. Other residues, or fragments that don't reach bare C, can still shut the face, so that is no sign of stability either. At 525 °C in r²SCAN+rVV10 the cycles don't settle, but swing, and their mean is given. Such swings need the model's uniform layer, and may not be real.", "r²SCAN+rVV10": 798.0}, {"member": "Ti(CH3)Cl3", "note": "None up to 923 K in rev-vdW-DF2 and RPBE. The cycles already deposit from 673 K in optB88-vdW (solid C), and only the favouring of that solid keeps this from counting. How much of it would form wasn't calculated. On a nitride the model has only some of the states through which a real cycle may run, and the metal has to lose its halogens and organic ligands before it joins the film. That can decide the outcome, so a lack of growth may be false. In rev-vdW-DF2 a deposit of another composition grows at 400 to 650 °C, which doesn't count as the film. At 400 °C the solids gain 0.17 N for each Ti. Any metal from the precursor by itself grows at this compound face's rates, though it would soon cover the face, so such growth may be false. The precursor's carbon has no sink in the model's main runs, so any that stays shuts the face, and limits the growth by assumption. A lack of deposition by the precursor alone, or a window's upper end, is therefore no sign that it's stable. In the other limit, if its carbon can also become graphite with no barrier, which may be too easy, the precursor alone first goes on depositing at 425 °C in rev-vdW-DF2. Only bare C atoms and chains become graphite, so any other fragments can jam the face, and delay that by over 100 K.", "optB88-vdW": 698.0}, {"member": "Ti(CH3CH(CH3)O)4", "note": "None up to 923 K in rev-vdW-DF2, r²SCAN+rVV10, optB88-vdW and RPBE. On a nitride the model has only some of the states through which a real cycle may run, and the metal has to lose its halogens and organic ligands before it joins the film. That can decide the outcome, so a lack of growth may be false. In rev-vdW-DF2 a deposit of another composition grows at 475 to 650 °C, which doesn't count as the film. At 475 °C the solids gain 0 N for each Ti. Any metal from the precursor by itself grows at this compound face's rates, though it would soon cover the face, so such growth may be false. The precursor's carbon has no sink in the model's main runs, so any that stays shuts the face, and limits the growth by assumption. A lack of deposition by the precursor alone, or a window's upper end, is therefore no sign that it's stable. In the other limit, if its carbon can also become graphite with no barrier, which may be too easy, the precursor alone first goes on depositing at 450 °C in rev-vdW-DF2. Only bare C atoms and chains become graphite, so any other fragments can jam the face, and delay that by over 100 K."}, {"member": "Ti(N(CH3)2)2Cl2", "note": "None up to 923 K in rev-vdW-DF2, optB88-vdW and RPBE. On a nitride the model has only some of the states through which a real cycle may run, and the metal has to lose its halogens and organic ligands before it joins the film. That can decide the outcome, so a lack of growth may be false. In rev-vdW-DF2 a deposit of another composition grows at 450 to 650 °C, which doesn't count as the film. At 450 °C the solids gain 0 N for each Ti. What the precursor deposits by itself may be the film, or a solid that would soon cover the face, though it grows at this face's rates. The precursor's carbon has no sink in the model's main runs, so any that stays shuts the face, and limits the growth by assumption. A lack of deposition by the precursor alone, or a window's upper end, is therefore no sign that it's stable. In the other limit, if its carbon can also become graphite with no barrier, which may be too easy, the precursor alone first goes on depositing at 450 °C in rev-vdW-DF2. Only bare C atoms and chains become graphite, so any other fragments can jam the face, and delay that by over 100 K.", "r²SCAN+rVV10": 698.0}, {"member": "Ti(N(CH3)2)3Cp", "note": "None up to 923 K in optB88-vdW and RPBE. The cycles already deposit from 623 K in rev-vdW-DF2 (solid C), 623 K in r²SCAN+rVV10 (solid C) and 598 K in optB88-vdW (solid C), and only the favouring of that solid keeps this from counting. How much of it would form wasn't calculated. At 375 °C rev-vdW-DF2 favours solid C after Ti(N(CH3)2)3Cp, by 0.66 eV an atom. The model keeps such atoms on top, for another dose to remove, so a real film may be less pure, or that solid. On a nitride the model has only some of the states through which a real cycle may run, and the metal has to lose its halogens and organic ligands before it joins the film. That can decide the outcome, so a lack of growth may be false. In rev-vdW-DF2 a deposit of another composition grows at 425 to 600 °C, which doesn't count as the film. At 425 °C the solids gain 0.28 N for each Ti. What the precursor deposits by itself may be the film, or a solid that would soon cover the face, though it grows at this face's rates. The precursor's carbon has no sink in the model's main runs, so any that stays shuts the face, and limits the growth by assumption. A lack of deposition by the precursor alone, or a window's upper end, is therefore no sign that it's stable. In the other limit, if its carbon can also become graphite with no barrier, which may be too easy, the precursor alone first goes on depositing at 425 °C in rev-vdW-DF2. Only bare C atoms and chains become graphite, so any other fragments can jam the face, and delay that by over 100 K.", "rev-vdW-DF2": 648.0}, {"member": "TiBr4", "note": "None up to 923 K in RPBE. With shared crowding, 798 K. On a nitride the model has only some of the states through which a real cycle may run, and the metal has to lose its halogens and organic ligands before it joins the film. That can decide the outcome, so a lack of growth may be false.", "rev-vdW-DF2": 773.0, "r²SCAN+rVV10": 798.0}, {"member": "TiCl4", "note": "None up to 923 K in RPBE. With shared crowding, 823 K. On a nitride the model has only some of the states through which a real cycle may run, and the metal has to lose its halogens and organic ligands before it joins the film. That can decide the outcome, so a lack of growth may be false.", "rev-vdW-DF2": 798.0, "r²SCAN+rVV10": 798.0, "optB88-vdW": 748.0}, {"member": "TiCpCl3", "note": "None up to 923 K in RPBE. With shared crowding, 798 K. How much of it would form wasn't calculated. On a nitride the model has only some of the states through which a real cycle may run, and the metal has to lose its halogens and organic ligands before it joins the film. That can decide the outcome, so a lack of growth may be false. The precursor's carbon has no sink in the model's main runs, so any that stays shuts the face, and limits the growth by assumption. A lack of deposition by the precursor alone, or a window's upper end, is therefore no sign that it's stable. In the other limit, if its carbon can also become graphite with no barrier, which may be too easy, the precursor alone still stops up to 650 °C in rev-vdW-DF2. Other residues, or fragments that don't reach bare C, can still shut the face, so that is no sign of stability either.", "rev-vdW-DF2": 773.0, "r²SCAN+rVV10": 798.0, "optB88-vdW": 748.0}, {"member": "TiF4", "note": "None up to 923 K in rev-vdW-DF2 and RPBE. On a nitride the model has only some of the states through which a real cycle may run, and the metal has to lose its halogens and organic ligands before it joins the film. That can decide the outcome, so a lack of growth may be false.", "r²SCAN+rVV10": 898.0, "optB88-vdW": 823.0}, {"member": "TiI4", "note": "None up to 923 K in rev-vdW-DF2, r²SCAN+rVV10, optB88-vdW and RPBE. On a nitride the model has only some of the states through which a real cycle may run, and the metal has to lose its halogens and organic ligands before it joins the film. That can decide the outcome, so a lack of growth may be false."}]}, {"quantity": "the lowest temperature at which the precursor by itself goes on depositing its metal, or a carbide, nitride, oxide or phosphide of it, in K", "methods_and_checks": ["Our own mean-field simulations of thermal ALD on one face of the film, every 25 °C from 50 to 650 °C, with rate constants from plane-wave DFT: rev-vdW-DF2's structures and vibrations, and each functional's single points. Doses are 10 Pa of the precursor for 2 s and 100 Pa of each co-reactant for 10 s. optB88-vdW is close kin to rev-vdW-DF2, and RPBE has no dispersion, which can give a molecule a false barrier to landing. The model has only the film's own surface and buries free carbon only where a quantity says so, so it can miss the decomposition that ends a real window. It assumes that by-products never return, so that an uphill cycle can run, that a dose of Si or B limits itself, and that just one layer of a compound film can react in a cycle, and mixes freely. It also assumes that H and a co-reactant's own species don't crowd the precursor's, though in DFT's layers they do. Many windows rest on that, so a note gives rev-vdW-DF2's value with shared crowding where it differs. Each cycle has its own list of steps, whose choice can change a carbon-bearing precursor's growth hundreds of times, and decide whether there is any. A full layer can jam, since a step's products need their whole size in it, which can give a false lack of growth. Growth can be very sensitive to those sizes: making one residue 7% smaller cut one cycle's a hundredfold, and giving fragments that differ only in H their own sizes, in place of one, moved some onsets by over 200 K, in several functionals alike. Growth counts as the film's where it's near its composition, the precursor doesn't go on depositing with its residues, and no one foreign solid stays favoured, with over one atom a nm² of its foreign elements on the face, through all the doses (in unlimited growth, the precursor's) of the last cycle, or of most of the last ones where they swing. One usually is after some dose, so a real film may be impure. Growth doesn't count as self-limited where a longer dose of the precursor, or of a co-reactant with Al or Zn, was found to raise the deposit steeply, to several layers. All four functionals put every checked deposition from a halide, a carbonyl or RuO4 too far uphill, by about half of its enthalpy's mean size, so a lack of growth, or etching, may be false even where they agree. This model missed our pass mark against published processes (70% of each outcome right, and temperatures within 50 K, better than guessing their median and 75% in order). So did an earlier version, whose cases guided its changes. It ran at its own doses, on flat faces, and is fitted to no case, but wasn't built blind to any. Growth counted, self-limited or not, at any temperature that the paper tried, unless one foreign solid stayed favoured. The figures are rev-vdW-DF2's. Its new cases are too few for a pass. Of 6 processes that grew the metal, it grew it in 3, but all of those are just old cases with one more dose. In 6 that grew an oxide or a nitride, it grew no metal, but nothing else either. For 7 precursors, its temperatures of decomposition were a mean 219 K from the published ones (42% of the absolute temperature; +162 K with its sign), or 120 K (23%; +40 K) if their carbon can become graphite, against 85 K for guessing their median. Many of the published ones are only upper bounds, and one is disputed. On the old cases, which are no test of the changes, it grew the metal in 19 of the 24 that did (RPBE in 4, and rev-vdW-DF2 in 2 if every adsorbate crowds every other), and wrongly in 3 of the 11 that didn't. It was off by 78 K (16%; +58 K) in 18 lowest reported temperatures of growth, against 47 K for guessing, and by 267 K (50%; +255 K) in 8 of decomposition, or 126 K (24%; +37 K) with graphite, against 86 K. Temperatures outside 50 to 650 °C count as those ends, and without graphite 9 of the 15 precursors didn't decompose below 650 °C. Most of the processes that grew the metal burn the ligands of Ru, Rh or Ir, and none confirms the model's growth from a chloride, or of a silicide or an aluminide. The model also missed our pass mark on published processes for Co, Cu, Ni, Pt, W and four nitrides, with no silicide or aluminide among them. They were listed beforehand, but the model was then changed after runs on closely related cycles, and a few weren't calculated. In rev-vdW-DF2 it grew the metal in 13 of 15 that did (7 if every adsorbate crowds every other, and 4 in RPBE), though two of those were only a Cu precursor's own decomposition. The count stayed at 13 until more of nitrogen's steps were added, which made it 14, but that came after these results had been seen, so the gain is no test. It grew the metal in just 2 of 12 more that had been set aside as poorer tests. It grew a conducting nitride in 2 of 10 that did, and only from 450 °C. Of 28 that gave an oxide, another nitride or nothing, it wrongly grew the conductor in 11 (4 with that crowding), and nothing in 14. With O₂ or O₃ as the only co-reactant, all 12 processes of Co, Cu, Ni and W really gave oxides, but it gave the metal in 7. It was off by a mean 122 K (23% of the absolute temperature; +89 K with its sign) in 11 lowest reported temperatures of growth, most of all on the nitrides, against 79 K for guessing their median. In 11 temperatures of decomposition, many only bounds and none on Cu or Ni, it was off by 264 K (51%; +264 K), or 135 K (26%; +84 K) with graphite, against 66 K. Those figures count as 650 °C the 2 that didn't grow below that, and the 7 that didn't decompose (1 with graphite)."], "members": [{"member": "Ti(C6H6)2", "note": "No temperature can be given in RPBE. On a nitride the model has only some of the states through which a real cycle may run, and the metal has to lose its halogens and organic ligands before it joins the film. That can decide the outcome, so a lack of growth may be false. Any metal from the precursor by itself grows at this compound face's rates, though it would soon cover the face, so such growth may be false. The precursor's carbon has no sink in the model's main runs, so any that stays shuts the face, and limits the growth by assumption. A lack of deposition by the precursor alone, or a window's upper end, is therefore no sign that it's stable. In the other limit, if its carbon can also become graphite with no barrier, which may be too easy, the precursor alone first goes on depositing at 475 °C in rev-vdW-DF2. Only bare C atoms and chains become graphite, so any other fragments can jam the face, and delay that by over 100 K.", "rev-vdW-DF2": 748.0, "r²SCAN+rVV10": 773.0, "optB88-vdW": 748.0}, {"member": "Ti(CH3)2Cp2", "note": "No temperature can be given in rev-vdW-DF2, r²SCAN+rVV10, optB88-vdW and RPBE. On a nitride the model has only some of the states through which a real cycle may run, and the metal has to lose its halogens and organic ligands before it joins the film. That can decide the outcome, so a lack of growth may be false. The precursor's carbon has no sink in the model's main runs, so any that stays shuts the face, and limits the growth by assumption. A lack of deposition by the precursor alone, or a window's upper end, is therefore no sign that it's stable. In the other limit, if its carbon can also become graphite with no barrier, which may be too easy, the precursor alone still stops up to 650 °C in rev-vdW-DF2. Other residues, or fragments that don't reach bare C, can still shut the face, so that is no sign of stability either."}, {"member": "Ti(CH3)Cl3", "note": "With shared crowding, 673 K. On a nitride the model has only some of the states through which a real cycle may run, and the metal has to lose its halogens and organic ligands before it joins the film. That can decide the outcome, so a lack of growth may be false. Any metal from the precursor by itself grows at this compound face's rates, though it would soon cover the face, so such growth may be false. The precursor's carbon has no sink in the model's main runs, so any that stays shuts the face, and limits the growth by assumption. A lack of deposition by the precursor alone, or a window's upper end, is therefore no sign that it's stable. In the other limit, if its carbon can also become graphite with no barrier, which may be too easy, the precursor alone first goes on depositing at 425 °C in rev-vdW-DF2. Only bare C atoms and chains become graphite, so any other fragments can jam the face, and delay that by over 100 K.", "rev-vdW-DF2": 698.0, "r²SCAN+rVV10": 798.0, "RPBE": 873.0}, {"member": "Ti(CH3CH(CH3)O)4", "note": "No temperature can be given in RPBE. With shared crowding, 748 K. On a nitride the model has only some of the states through which a real cycle may run, and the metal has to lose its halogens and organic ligands before it joins the film. That can decide the outcome, so a lack of growth may be false. Any metal from the precursor by itself grows at this compound face's rates, though it would soon cover the face, so such growth may be false. The precursor's carbon has no sink in the model's main runs, so any that stays shuts the face, and limits the growth by assumption. A lack of deposition by the precursor alone, or a window's upper end, is therefore no sign that it's stable. In the other limit, if its carbon can also become graphite with no barrier, which may be too easy, the precursor alone first goes on depositing at 450 °C in rev-vdW-DF2. Only bare C atoms and chains become graphite, so any other fragments can jam the face, and delay that by over 100 K.", "r²SCAN+rVV10": 748.0}, {"member": "Ti(N(CH3)2)2Cl2", "note": "No temperature can be given in RPBE. On a nitride the model has only some of the states through which a real cycle may run, and the metal has to lose its halogens and organic ligands before it joins the film. That can decide the outcome, so a lack of growth may be false. What the precursor deposits by itself may be the film, or a solid that would soon cover the face, though it grows at this face's rates. The precursor's carbon has no sink in the model's main runs, so any that stays shuts the face, and limits the growth by assumption. A lack of deposition by the precursor alone, or a window's upper end, is therefore no sign that it's stable. In the other limit, if its carbon can also become graphite with no barrier, which may be too easy, the precursor alone first goes on depositing at 450 °C in rev-vdW-DF2. Only bare C atoms and chains become graphite, so any other fragments can jam the face, and delay that by over 100 K.", "optB88-vdW": 698.0}, {"member": "Ti(N(CH3)2)3Cp", "note": "No temperature can be given in RPBE. With shared crowding, none. On a nitride the model has only some of the states through which a real cycle may run, and the metal has to lose its halogens and organic ligands before it joins the film. That can decide the outcome, so a lack of growth may be false. What the precursor deposits by itself may be the film, or a solid that would soon cover the face, though it grows at this face's rates. The precursor's carbon has no sink in the model's main runs, so any that stays shuts the face, and limits the growth by assumption. A lack of deposition by the precursor alone, or a window's upper end, is therefore no sign that it's stable. In the other limit, if its carbon can also become graphite with no barrier, which may be too easy, the precursor alone first goes on depositing at 425 °C in rev-vdW-DF2. Only bare C atoms and chains become graphite, so any other fragments can jam the face, and delay that by over 100 K.", "rev-vdW-DF2": 698.0, "r²SCAN+rVV10": 773.0, "optB88-vdW": 648.0}, {"member": "TiBr4", "note": "None up to 923 K in rev-vdW-DF2, r²SCAN+rVV10, optB88-vdW and RPBE. On a nitride the model has only some of the states through which a real cycle may run, and the metal has to lose its halogens and organic ligands before it joins the film. That can decide the outcome, so a lack of growth may be false."}, {"member": "TiCl4", "note": "None up to 923 K in rev-vdW-DF2, r²SCAN+rVV10, optB88-vdW and RPBE. On a nitride the model has only some of the states through which a real cycle may run, and the metal has to lose its halogens and organic ligands before it joins the film. That can decide the outcome, so a lack of growth may be false."}, {"member": "TiCpCl3", "note": "No temperature can be given in rev-vdW-DF2, r²SCAN+rVV10, optB88-vdW and RPBE. On a nitride the model has only some of the states through which a real cycle may run, and the metal has to lose its halogens and organic ligands before it joins the film. That can decide the outcome, so a lack of growth may be false. The precursor's carbon has no sink in the model's main runs, so any that stays shuts the face, and limits the growth by assumption. A lack of deposition by the precursor alone, or a window's upper end, is therefore no sign that it's stable. In the other limit, if its carbon can also become graphite with no barrier, which may be too easy, the precursor alone still stops up to 650 °C in rev-vdW-DF2. Other residues, or fragments that don't reach bare C, can still shut the face, so that is no sign of stability either."}, {"member": "TiF4", "note": "None up to 923 K in rev-vdW-DF2, r²SCAN+rVV10, optB88-vdW and RPBE. On a nitride the model has only some of the states through which a real cycle may run, and the metal has to lose its halogens and organic ligands before it joins the film. That can decide the outcome, so a lack of growth may be false."}, {"member": "TiI4", "note": "None up to 923 K in rev-vdW-DF2, r²SCAN+rVV10, optB88-vdW and RPBE. On a nitride the model has only some of the states through which a real cycle may run, and the metal has to lose its halogens and organic ligands before it joins the film. That can decide the outcome, so a lack of growth may be false."}]}, {"quantity": "the lowest temperature at which one dose of the precursor by itself leaves a C atom a nm² in broken ligands, in K", "methods_and_checks": ["Our own mean-field simulations of thermal ALD on one face of the film, every 25 °C from 50 to 650 °C, with rate constants from plane-wave DFT: rev-vdW-DF2's structures and vibrations, and each functional's single points. Doses are 10 Pa of the precursor for 2 s and 100 Pa of each co-reactant for 10 s. optB88-vdW is close kin to rev-vdW-DF2, and RPBE has no dispersion, which can give a molecule a false barrier to landing. The model has only the film's own surface and buries free carbon only where a quantity says so, so it can miss the decomposition that ends a real window. It assumes that by-products never return, so that an uphill cycle can run, that a dose of Si or B limits itself, and that just one layer of a compound film can react in a cycle, and mixes freely. It also assumes that H and a co-reactant's own species don't crowd the precursor's, though in DFT's layers they do. Many windows rest on that, so a note gives rev-vdW-DF2's value with shared crowding where it differs. Each cycle has its own list of steps, whose choice can change a carbon-bearing precursor's growth hundreds of times, and decide whether there is any. A full layer can jam, since a step's products need their whole size in it, which can give a false lack of growth. Growth can be very sensitive to those sizes: making one residue 7% smaller cut one cycle's a hundredfold, and giving fragments that differ only in H their own sizes, in place of one, moved some onsets by over 200 K, in several functionals alike. Growth counts as the film's where it's near its composition, the precursor doesn't go on depositing with its residues, and no one foreign solid stays favoured, with over one atom a nm² of its foreign elements on the face, through all the doses (in unlimited growth, the precursor's) of the last cycle, or of most of the last ones where they swing. One usually is after some dose, so a real film may be impure. Growth doesn't count as self-limited where a longer dose of the precursor, or of a co-reactant with Al or Zn, was found to raise the deposit steeply, to several layers. All four functionals put every checked deposition from a halide, a carbonyl or RuO4 too far uphill, by about half of its enthalpy's mean size, so a lack of growth, or etching, may be false even where they agree. This model missed our pass mark against published processes (70% of each outcome right, and temperatures within 50 K, better than guessing their median and 75% in order). So did an earlier version, whose cases guided its changes. It ran at its own doses, on flat faces, and is fitted to no case, but wasn't built blind to any. Growth counted, self-limited or not, at any temperature that the paper tried, unless one foreign solid stayed favoured. The figures are rev-vdW-DF2's. Its new cases are too few for a pass. Of 6 processes that grew the metal, it grew it in 3, but all of those are just old cases with one more dose. In 6 that grew an oxide or a nitride, it grew no metal, but nothing else either. For 7 precursors, its temperatures of decomposition were a mean 219 K from the published ones (42% of the absolute temperature; +162 K with its sign), or 120 K (23%; +40 K) if their carbon can become graphite, against 85 K for guessing their median. Many of the published ones are only upper bounds, and one is disputed. On the old cases, which are no test of the changes, it grew the metal in 19 of the 24 that did (RPBE in 4, and rev-vdW-DF2 in 2 if every adsorbate crowds every other), and wrongly in 3 of the 11 that didn't. It was off by 78 K (16%; +58 K) in 18 lowest reported temperatures of growth, against 47 K for guessing, and by 267 K (50%; +255 K) in 8 of decomposition, or 126 K (24%; +37 K) with graphite, against 86 K. Temperatures outside 50 to 650 °C count as those ends, and without graphite 9 of the 15 precursors didn't decompose below 650 °C. Most of the processes that grew the metal burn the ligands of Ru, Rh or Ir, and none confirms the model's growth from a chloride, or of a silicide or an aluminide. The model also missed our pass mark on published processes for Co, Cu, Ni, Pt, W and four nitrides, with no silicide or aluminide among them. They were listed beforehand, but the model was then changed after runs on closely related cycles, and a few weren't calculated. In rev-vdW-DF2 it grew the metal in 13 of 15 that did (7 if every adsorbate crowds every other, and 4 in RPBE), though two of those were only a Cu precursor's own decomposition. The count stayed at 13 until more of nitrogen's steps were added, which made it 14, but that came after these results had been seen, so the gain is no test. It grew the metal in just 2 of 12 more that had been set aside as poorer tests. It grew a conducting nitride in 2 of 10 that did, and only from 450 °C. Of 28 that gave an oxide, another nitride or nothing, it wrongly grew the conductor in 11 (4 with that crowding), and nothing in 14. With O₂ or O₃ as the only co-reactant, all 12 processes of Co, Cu, Ni and W really gave oxides, but it gave the metal in 7. It was off by a mean 122 K (23% of the absolute temperature; +89 K with its sign) in 11 lowest reported temperatures of growth, most of all on the nitrides, against 79 K for guessing their median. In 11 temperatures of decomposition, many only bounds and none on Cu or Ni, it was off by 264 K (51%; +264 K), or 135 K (26%; +84 K) with graphite, against 66 K. Those figures count as 650 °C the 2 that didn't grow below that, and the 7 that didn't decompose (1 with graphite)."], "members": [{"member": "Ti(C6H6)2", "note": "None up to 923 K in RPBE. Perhaps lower in r²SCAN+rVV10 and optB88-vdW. On a nitride the model has only some of the states through which a real cycle may run, and the metal has to lose its halogens and organic ligands before it joins the film. That can decide the outcome, so a lack of growth may be false. Any metal from the precursor by itself grows at this compound face's rates, though it would soon cover the face, so such growth may be false. The precursor's carbon has no sink in the model's main runs, so any that stays shuts the face, and limits the growth by assumption. A lack of deposition by the precursor alone, or a window's upper end, is therefore no sign that it's stable. In the other limit, if its carbon can also become graphite with no barrier, which may be too easy, the precursor alone first goes on depositing at 475 °C in rev-vdW-DF2. Only bare C atoms and chains become graphite, so any other fragments can jam the face, and delay that by over 100 K.", "rev-vdW-DF2": 348.0, "r²SCAN+rVV10": 323.0, "optB88-vdW": 323.0}, {"member": "Ti(CH3)2Cp2", "note": "None up to 923 K in RPBE. With shared crowding, 598 K. On a nitride the model has only some of the states through which a real cycle may run, and the metal has to lose its halogens and organic ligands before it joins the film. That can decide the outcome, so a lack of growth may be false. The precursor's carbon has no sink in the model's main runs, so any that stays shuts the face, and limits the growth by assumption. A lack of deposition by the precursor alone, or a window's upper end, is therefore no sign that it's stable. In the other limit, if its carbon can also become graphite with no barrier, which may be too easy, the precursor alone still stops up to 650 °C in rev-vdW-DF2. Other residues, or fragments that don't reach bare C, can still shut the face, so that is no sign of stability either.", "rev-vdW-DF2": 573.0, "r²SCAN+rVV10": 548.0, "optB88-vdW": 573.0}, {"member": "Ti(CH3)Cl3", "note": "None up to 923 K in RPBE. With shared crowding, 573 K. On a nitride the model has only some of the states through which a real cycle may run, and the metal has to lose its halogens and organic ligands before it joins the film. That can decide the outcome, so a lack of growth may be false. Any metal from the precursor by itself grows at this compound face's rates, though it would soon cover the face, so such growth may be false. The precursor's carbon has no sink in the model's main runs, so any that stays shuts the face, and limits the growth by assumption. A lack of deposition by the precursor alone, or a window's upper end, is therefore no sign that it's stable. In the other limit, if its carbon can also become graphite with no barrier, which may be too easy, the precursor alone first goes on depositing at 425 °C in rev-vdW-DF2. Only bare C atoms and chains become graphite, so any other fragments can jam the face, and delay that by over 100 K.", "rev-vdW-DF2": 498.0, "r²SCAN+rVV10": 498.0, "optB88-vdW": 523.0}, {"member": "Ti(CH3CH(CH3)O)4", "note": "None up to 923 K in rev-vdW-DF2 and RPBE. With shared crowding, 373 K. On a nitride the model has only some of the states through which a real cycle may run, and the metal has to lose its halogens and organic ligands before it joins the film. That can decide the outcome, so a lack of growth may be false. Any metal from the precursor by itself grows at this compound face's rates, though it would soon cover the face, so such growth may be false. The precursor's carbon has no sink in the model's main runs, so any that stays shuts the face, and limits the growth by assumption. A lack of deposition by the precursor alone, or a window's upper end, is therefore no sign that it's stable. In the other limit, if its carbon can also become graphite with no barrier, which may be too easy, the precursor alone first goes on depositing at 450 °C in rev-vdW-DF2. Only bare C atoms and chains become graphite, so any other fragments can jam the face, and delay that by over 100 K.", "r²SCAN+rVV10": 373.0, "optB88-vdW": 348.0}, {"member": "Ti(N(CH3)2)2Cl2", "note": "None up to 923 K in rev-vdW-DF2, optB88-vdW and RPBE. On a nitride the model has only some of the states through which a real cycle may run, and the metal has to lose its halogens and organic ligands before it joins the film. That can decide the outcome, so a lack of growth may be false. What the precursor deposits by itself may be the film, or a solid that would soon cover the face, though it grows at this face's rates. The precursor's carbon has no sink in the model's main runs, so any that stays shuts the face, and limits the growth by assumption. A lack of deposition by the precursor alone, or a window's upper end, is therefore no sign that it's stable. In the other limit, if its carbon can also become graphite with no barrier, which may be too easy, the precursor alone first goes on depositing at 450 °C in rev-vdW-DF2. Only bare C atoms and chains become graphite, so any other fragments can jam the face, and delay that by over 100 K.", "r²SCAN+rVV10": 598.0}, {"member": "Ti(N(CH3)2)3Cp", "note": "None up to 923 K in rev-vdW-DF2, optB88-vdW and RPBE. On a nitride the model has only some of the states through which a real cycle may run, and the metal has to lose its halogens and organic ligands before it joins the film. That can decide the outcome, so a lack of growth may be false. What the precursor deposits by itself may be the film, or a solid that would soon cover the face, though it grows at this face's rates. The precursor's carbon has no sink in the model's main runs, so any that stays shuts the face, and limits the growth by assumption. A lack of deposition by the precursor alone, or a window's upper end, is therefore no sign that it's stable. In the other limit, if its carbon can also become graphite with no barrier, which may be too easy, the precursor alone first goes on depositing at 425 °C in rev-vdW-DF2. Only bare C atoms and chains become graphite, so any other fragments can jam the face, and delay that by over 100 K.", "r²SCAN+rVV10": 648.0}, {"member": "TiCpCl3", "note": "None up to 923 K in RPBE. Perhaps lower in rev-vdW-DF2, r²SCAN+rVV10 and optB88-vdW. On a nitride the model has only some of the states through which a real cycle may run, and the metal has to lose its halogens and organic ligands before it joins the film. That can decide the outcome, so a lack of growth may be false. The precursor's carbon has no sink in the model's main runs, so any that stays shuts the face, and limits the growth by assumption. A lack of deposition by the precursor alone, or a window's upper end, is therefore no sign that it's stable. In the other limit, if its carbon can also become graphite with no barrier, which may be too easy, the precursor alone still stops up to 650 °C in rev-vdW-DF2. Other residues, or fragments that don't reach bare C, can still shut the face, so that is no sign of stability either.", "rev-vdW-DF2": 323.0, "r²SCAN+rVV10": 323.0, "optB88-vdW": 323.0}], "agreement": {"margin": 25.0, "all methods": {"on_each_member's_sign": {"agree": 5, "disagree": 0}, "on_each_pair's_order": {"agree": 7, "disagree": 0, "too_close_to_tell": 3}}, "optB88-vdW against r²SCAN+rVV10": {"on_each_member's_sign": {"agree": 5, "disagree": 0}, "on_each_pair's_order": {"agree": 7, "disagree": 0, "too_close_to_tell": 3}, "mean_difference": 5.0, "mean_absolute_difference_as_percent_of_the_mean_size": 3.6, "mean_absolute_difference_in_changes_between_members_as_percent_of_their_mean_size": 20.0}, "rev-vdW-DF2 against r²SCAN+rVV10": {"on_each_member's_sign": {"agree": 4, "disagree": 0}, "on_each_pair's_order": {"agree": 5, "disagree": 0, "too_close_to_tell": 1}, "mean_difference": 12.5, "mean_absolute_difference_as_percent_of_the_mean_size": 3.0, "mean_absolute_difference_in_changes_between_members_as_percent_of_their_mean_size": 11.8}}}, {"quantity": "the lowest temperature at which the precursor by itself goes on depositing if its carbon can also become graphite with no barrier, in K", "methods_and_checks": ["Our own mean-field simulations of thermal ALD on one face of the film, every 25 °C from 50 to 650 °C, with rate constants from plane-wave DFT: rev-vdW-DF2's structures and vibrations, and each functional's single points. Doses are 10 Pa of the precursor for 2 s and 100 Pa of each co-reactant for 10 s. optB88-vdW is close kin to rev-vdW-DF2, and RPBE has no dispersion, which can give a molecule a false barrier to landing. The model has only the film's own surface and buries free carbon only where a quantity says so, so it can miss the decomposition that ends a real window. It assumes that by-products never return, so that an uphill cycle can run, that a dose of Si or B limits itself, and that just one layer of a compound film can react in a cycle, and mixes freely. It also assumes that H and a co-reactant's own species don't crowd the precursor's, though in DFT's layers they do. Many windows rest on that, so a note gives rev-vdW-DF2's value with shared crowding where it differs. Each cycle has its own list of steps, whose choice can change a carbon-bearing precursor's growth hundreds of times, and decide whether there is any. A full layer can jam, since a step's products need their whole size in it, which can give a false lack of growth. Growth can be very sensitive to those sizes: making one residue 7% smaller cut one cycle's a hundredfold, and giving fragments that differ only in H their own sizes, in place of one, moved some onsets by over 200 K, in several functionals alike. Growth counts as the film's where it's near its composition, the precursor doesn't go on depositing with its residues, and no one foreign solid stays favoured, with over one atom a nm² of its foreign elements on the face, through all the doses (in unlimited growth, the precursor's) of the last cycle, or of most of the last ones where they swing. One usually is after some dose, so a real film may be impure. Growth doesn't count as self-limited where a longer dose of the precursor, or of a co-reactant with Al or Zn, was found to raise the deposit steeply, to several layers. All four functionals put every checked deposition from a halide, a carbonyl or RuO4 too far uphill, by about half of its enthalpy's mean size, so a lack of growth, or etching, may be false even where they agree. This model missed our pass mark against published processes (70% of each outcome right, and temperatures within 50 K, better than guessing their median and 75% in order). So did an earlier version, whose cases guided its changes. It ran at its own doses, on flat faces, and is fitted to no case, but wasn't built blind to any. Growth counted, self-limited or not, at any temperature that the paper tried, unless one foreign solid stayed favoured. The figures are rev-vdW-DF2's. Its new cases are too few for a pass. Of 6 processes that grew the metal, it grew it in 3, but all of those are just old cases with one more dose. In 6 that grew an oxide or a nitride, it grew no metal, but nothing else either. For 7 precursors, its temperatures of decomposition were a mean 219 K from the published ones (42% of the absolute temperature; +162 K with its sign), or 120 K (23%; +40 K) if their carbon can become graphite, against 85 K for guessing their median. Many of the published ones are only upper bounds, and one is disputed. On the old cases, which are no test of the changes, it grew the metal in 19 of the 24 that did (RPBE in 4, and rev-vdW-DF2 in 2 if every adsorbate crowds every other), and wrongly in 3 of the 11 that didn't. It was off by 78 K (16%; +58 K) in 18 lowest reported temperatures of growth, against 47 K for guessing, and by 267 K (50%; +255 K) in 8 of decomposition, or 126 K (24%; +37 K) with graphite, against 86 K. Temperatures outside 50 to 650 °C count as those ends, and without graphite 9 of the 15 precursors didn't decompose below 650 °C. Most of the processes that grew the metal burn the ligands of Ru, Rh or Ir, and none confirms the model's growth from a chloride, or of a silicide or an aluminide. The model also missed our pass mark on published processes for Co, Cu, Ni, Pt, W and four nitrides, with no silicide or aluminide among them. They were listed beforehand, but the model was then changed after runs on closely related cycles, and a few weren't calculated. In rev-vdW-DF2 it grew the metal in 13 of 15 that did (7 if every adsorbate crowds every other, and 4 in RPBE), though two of those were only a Cu precursor's own decomposition. The count stayed at 13 until more of nitrogen's steps were added, which made it 14, but that came after these results had been seen, so the gain is no test. It grew the metal in just 2 of 12 more that had been set aside as poorer tests. It grew a conducting nitride in 2 of 10 that did, and only from 450 °C. Of 28 that gave an oxide, another nitride or nothing, it wrongly grew the conductor in 11 (4 with that crowding), and nothing in 14. With O₂ or O₃ as the only co-reactant, all 12 processes of Co, Cu, Ni and W really gave oxides, but it gave the metal in 7. It was off by a mean 122 K (23% of the absolute temperature; +89 K with its sign) in 11 lowest reported temperatures of growth, most of all on the nitrides, against 79 K for guessing their median. In 11 temperatures of decomposition, many only bounds and none on Cu or Ni, it was off by 264 K (51%; +264 K), or 135 K (26%; +84 K) with graphite, against 66 K. Those figures count as 650 °C the 2 that didn't grow below that, and the 7 that didn't decompose (1 with graphite)."], "members": [{"member": "Ti(C6H6)2", "note": "No temperature can be given in RPBE. On a nitride the model has only some of the states through which a real cycle may run, and the metal has to lose its halogens and organic ligands before it joins the film. That can decide the outcome, so a lack of growth may be false. Any metal from the precursor by itself grows at this compound face's rates, though it would soon cover the face, so such growth may be false. The precursor's carbon has no sink in the model's main runs, so any that stays shuts the face, and limits the growth by assumption. A lack of deposition by the precursor alone, or a window's upper end, is therefore no sign that it's stable. In the other limit, if its carbon can also become graphite with no barrier, which may be too easy, the precursor alone first goes on depositing at 475 °C in rev-vdW-DF2. Only bare C atoms and chains become graphite, so any other fragments can jam the face, and delay that by over 100 K.", "rev-vdW-DF2": 748.0, "r²SCAN+rVV10": 773.0, "optB88-vdW": 748.0}, {"member": "Ti(CH3)2Cp2", "note": "No temperature can be given in rev-vdW-DF2, r²SCAN+rVV10, optB88-vdW and RPBE. On a nitride the model has only some of the states through which a real cycle may run, and the metal has to lose its halogens and organic ligands before it joins the film. That can decide the outcome, so a lack of growth may be false. The precursor's carbon has no sink in the model's main runs, so any that stays shuts the face, and limits the growth by assumption. A lack of deposition by the precursor alone, or a window's upper end, is therefore no sign that it's stable. In the other limit, if its carbon can also become graphite with no barrier, which may be too easy, the precursor alone still stops up to 650 °C in rev-vdW-DF2. Other residues, or fragments that don't reach bare C, can still shut the face, so that is no sign of stability either."}, {"member": "Ti(CH3)Cl3", "note": "With shared crowding, 673 K. On a nitride the model has only some of the states through which a real cycle may run, and the metal has to lose its halogens and organic ligands before it joins the film. That can decide the outcome, so a lack of growth may be false. Any metal from the precursor by itself grows at this compound face's rates, though it would soon cover the face, so such growth may be false. The precursor's carbon has no sink in the model's main runs, so any that stays shuts the face, and limits the growth by assumption. A lack of deposition by the precursor alone, or a window's upper end, is therefore no sign that it's stable. In the other limit, if its carbon can also become graphite with no barrier, which may be too easy, the precursor alone first goes on depositing at 425 °C in rev-vdW-DF2. Only bare C atoms and chains become graphite, so any other fragments can jam the face, and delay that by over 100 K.", "rev-vdW-DF2": 698.0, "r²SCAN+rVV10": 798.0, "RPBE": 873.0}, {"member": "Ti(CH3CH(CH3)O)4", "note": "No temperature can be given in RPBE. With shared crowding, 748 K. On a nitride the model has only some of the states through which a real cycle may run, and the metal has to lose its halogens and organic ligands before it joins the film. That can decide the outcome, so a lack of growth may be false. Any metal from the precursor by itself grows at this compound face's rates, though it would soon cover the face, so such growth may be false. The precursor's carbon has no sink in the model's main runs, so any that stays shuts the face, and limits the growth by assumption. A lack of deposition by the precursor alone, or a window's upper end, is therefore no sign that it's stable. In the other limit, if its carbon can also become graphite with no barrier, which may be too easy, the precursor alone first goes on depositing at 450 °C in rev-vdW-DF2. Only bare C atoms and chains become graphite, so any other fragments can jam the face, and delay that by over 100 K.", "r²SCAN+rVV10": 748.0}, {"member": "Ti(N(CH3)2)2Cl2", "note": "No temperature can be given in RPBE. On a nitride the model has only some of the states through which a real cycle may run, and the metal has to lose its halogens and organic ligands before it joins the film. That can decide the outcome, so a lack of growth may be false. What the precursor deposits by itself may be the film, or a solid that would soon cover the face, though it grows at this face's rates. The precursor's carbon has no sink in the model's main runs, so any that stays shuts the face, and limits the growth by assumption. A lack of deposition by the precursor alone, or a window's upper end, is therefore no sign that it's stable. In the other limit, if its carbon can also become graphite with no barrier, which may be too easy, the precursor alone first goes on depositing at 450 °C in rev-vdW-DF2. Only bare C atoms and chains become graphite, so any other fragments can jam the face, and delay that by over 100 K.", "optB88-vdW": 698.0}, {"member": "Ti(N(CH3)2)3Cp", "note": "No temperature can be given in RPBE. With shared crowding, none. On a nitride the model has only some of the states through which a real cycle may run, and the metal has to lose its halogens and organic ligands before it joins the film. That can decide the outcome, so a lack of growth may be false. What the precursor deposits by itself may be the film, or a solid that would soon cover the face, though it grows at this face's rates. The precursor's carbon has no sink in the model's main runs, so any that stays shuts the face, and limits the growth by assumption. A lack of deposition by the precursor alone, or a window's upper end, is therefore no sign that it's stable. In the other limit, if its carbon can also become graphite with no barrier, which may be too easy, the precursor alone first goes on depositing at 425 °C in rev-vdW-DF2. Only bare C atoms and chains become graphite, so any other fragments can jam the face, and delay that by over 100 K.", "rev-vdW-DF2": 698.0, "r²SCAN+rVV10": 773.0, "optB88-vdW": 648.0}, {"member": "TiCpCl3", "note": "No temperature can be given in rev-vdW-DF2, r²SCAN+rVV10, optB88-vdW and RPBE. On a nitride the model has only some of the states through which a real cycle may run, and the metal has to lose its halogens and organic ligands before it joins the film. That can decide the outcome, so a lack of growth may be false. The precursor's carbon has no sink in the model's main runs, so any that stays shuts the face, and limits the growth by assumption. A lack of deposition by the precursor alone, or a window's upper end, is therefore no sign that it's stable. In the other limit, if its carbon can also become graphite with no barrier, which may be too easy, the precursor alone still stops up to 650 °C in rev-vdW-DF2. Other residues, or fragments that don't reach bare C, can still shut the face, so that is no sign of stability either."}]}, {"quantity": "the width of the film's window of self-limited growth up to 400 °C, in K (25 for each temperature in it)", "methods_and_checks": ["Our own mean-field simulations of thermal ALD on one face of the film, every 25 °C from 50 to 650 °C, with rate constants from plane-wave DFT: rev-vdW-DF2's structures and vibrations, and each functional's single points. Doses are 10 Pa of the precursor for 2 s and 100 Pa of each co-reactant for 10 s. optB88-vdW is close kin to rev-vdW-DF2, and RPBE has no dispersion, which can give a molecule a false barrier to landing. The model has only the film's own surface and buries free carbon only where a quantity says so, so it can miss the decomposition that ends a real window. It assumes that by-products never return, so that an uphill cycle can run, that a dose of Si or B limits itself, and that just one layer of a compound film can react in a cycle, and mixes freely. It also assumes that H and a co-reactant's own species don't crowd the precursor's, though in DFT's layers they do. Many windows rest on that, so a note gives rev-vdW-DF2's value with shared crowding where it differs. Each cycle has its own list of steps, whose choice can change a carbon-bearing precursor's growth hundreds of times, and decide whether there is any. A full layer can jam, since a step's products need their whole size in it, which can give a false lack of growth. Growth can be very sensitive to those sizes: making one residue 7% smaller cut one cycle's a hundredfold, and giving fragments that differ only in H their own sizes, in place of one, moved some onsets by over 200 K, in several functionals alike. Growth counts as the film's where it's near its composition, the precursor doesn't go on depositing with its residues, and no one foreign solid stays favoured, with over one atom a nm² of its foreign elements on the face, through all the doses (in unlimited growth, the precursor's) of the last cycle, or of most of the last ones where they swing. One usually is after some dose, so a real film may be impure. Growth doesn't count as self-limited where a longer dose of the precursor, or of a co-reactant with Al or Zn, was found to raise the deposit steeply, to several layers. All four functionals put every checked deposition from a halide, a carbonyl or RuO4 too far uphill, by about half of its enthalpy's mean size, so a lack of growth, or etching, may be false even where they agree. This model missed our pass mark against published processes (70% of each outcome right, and temperatures within 50 K, better than guessing their median and 75% in order). So did an earlier version, whose cases guided its changes. It ran at its own doses, on flat faces, and is fitted to no case, but wasn't built blind to any. Growth counted, self-limited or not, at any temperature that the paper tried, unless one foreign solid stayed favoured. The figures are rev-vdW-DF2's. Its new cases are too few for a pass. Of 6 processes that grew the metal, it grew it in 3, but all of those are just old cases with one more dose. In 6 that grew an oxide or a nitride, it grew no metal, but nothing else either. For 7 precursors, its temperatures of decomposition were a mean 219 K from the published ones (42% of the absolute temperature; +162 K with its sign), or 120 K (23%; +40 K) if their carbon can become graphite, against 85 K for guessing their median. Many of the published ones are only upper bounds, and one is disputed. On the old cases, which are no test of the changes, it grew the metal in 19 of the 24 that did (RPBE in 4, and rev-vdW-DF2 in 2 if every adsorbate crowds every other), and wrongly in 3 of the 11 that didn't. It was off by 78 K (16%; +58 K) in 18 lowest reported temperatures of growth, against 47 K for guessing, and by 267 K (50%; +255 K) in 8 of decomposition, or 126 K (24%; +37 K) with graphite, against 86 K. Temperatures outside 50 to 650 °C count as those ends, and without graphite 9 of the 15 precursors didn't decompose below 650 °C. Most of the processes that grew the metal burn the ligands of Ru, Rh or Ir, and none confirms the model's growth from a chloride, or of a silicide or an aluminide. The model also missed our pass mark on published processes for Co, Cu, Ni, Pt, W and four nitrides, with no silicide or aluminide among them. They were listed beforehand, but the model was then changed after runs on closely related cycles, and a few weren't calculated. In rev-vdW-DF2 it grew the metal in 13 of 15 that did (7 if every adsorbate crowds every other, and 4 in RPBE), though two of those were only a Cu precursor's own decomposition. The count stayed at 13 until more of nitrogen's steps were added, which made it 14, but that came after these results had been seen, so the gain is no test. It grew the metal in just 2 of 12 more that had been set aside as poorer tests. It grew a conducting nitride in 2 of 10 that did, and only from 450 °C. Of 28 that gave an oxide, another nitride or nothing, it wrongly grew the conductor in 11 (4 with that crowding), and nothing in 14. With O₂ or O₃ as the only co-reactant, all 12 processes of Co, Cu, Ni and W really gave oxides, but it gave the metal in 7. It was off by a mean 122 K (23% of the absolute temperature; +89 K with its sign) in 11 lowest reported temperatures of growth, most of all on the nitrides, against 79 K for guessing their median. In 11 temperatures of decomposition, many only bounds and none on Cu or Ni, it was off by 264 K (51%; +264 K), or 135 K (26%; +84 K) with graphite, against 66 K. Those figures count as 650 °C the 2 that didn't grow below that, and the 7 that didn't decompose (1 with graphite)."], "members": [{"member": "Ti(C6H6)2", "note": "With shared crowding, 75 K. At 400 °C rev-vdW-DF2 favours solid TiC after Ti(C6H6)2, by 0.64 eV an atom. The model keeps such atoms on top, for another dose to remove, so a real film may be less pure, or that solid. On a nitride the model has only some of the states through which a real cycle may run, and the metal has to lose its halogens and organic ligands before it joins the film. That can decide the outcome, so a lack of growth may be false. In rev-vdW-DF2 a deposit of another composition grows at 450 to 650 °C, which doesn't count as the film. At 450 °C the solids gain 0.43 N for each Ti. Any metal from the precursor by itself grows at this compound face's rates, though it would soon cover the face, so such growth may be false. The precursor's carbon has no sink in the model's main runs, so any that stays shuts the face, and limits the growth by assumption. A lack of deposition by the precursor alone, or a window's upper end, is therefore no sign that it's stable. In the other limit, if its carbon can also become graphite with no barrier, which may be too easy, the precursor alone first goes on depositing at 475 °C in rev-vdW-DF2. Only bare C atoms and chains become graphite, so any other fragments can jam the face, and delay that by over 100 K. ", "r²SCAN+rVV10": 0.0, "optB88-vdW": 75.0, "RPBE": 0.0}, {"member": "Ti(CH3)2Cp2", "note": "On a nitride the model has only some of the states through which a real cycle may run, and the metal has to lose its halogens and organic ligands before it joins the film. That can decide the outcome, so a lack of growth may be false. In rev-vdW-DF2 a deposit of another composition grows at 450 to 650 °C, which doesn't count as the film. At 450 °C the solids gain 0.095 N for each Ti. The precursor's carbon has no sink in the model's main runs, so any that stays shuts the face, and limits the growth by assumption. A lack of deposition by the precursor alone, or a window's upper end, is therefore no sign that it's stable. In the other limit, if its carbon can also become graphite with no barrier, which may be too easy, the precursor alone still stops up to 650 °C in rev-vdW-DF2. Other residues, or fragments that don't reach bare C, can still shut the face, so that is no sign of stability either. At 525 °C in r²SCAN+rVV10 the cycles don't settle, but swing, and their mean is given. Such swings need the model's uniform layer, and may not be real.", "rev-vdW-DF2": 0.0, "r²SCAN+rVV10": 0.0, "optB88-vdW": 0.0, "RPBE": 0.0}, {"member": "Ti(CH3)Cl3", "note": "On a nitride the model has only some of the states through which a real cycle may run, and the metal has to lose its halogens and organic ligands before it joins the film. That can decide the outcome, so a lack of growth may be false. In rev-vdW-DF2 a deposit of another composition grows at 400 to 650 °C, which doesn't count as the film. At 400 °C the solids gain 0.17 N for each Ti. Any metal from the precursor by itself grows at this compound face's rates, though it would soon cover the face, so such growth may be false. The precursor's carbon has no sink in the model's main runs, so any that stays shuts the face, and limits the growth by assumption. A lack of deposition by the precursor alone, or a window's upper end, is therefore no sign that it's stable. In the other limit, if its carbon can also become graphite with no barrier, which may be too easy, the precursor alone first goes on depositing at 425 °C in rev-vdW-DF2. Only bare C atoms and chains become graphite, so any other fragments can jam the face, and delay that by over 100 K.", "rev-vdW-DF2": 0.0, "r²SCAN+rVV10": 0.0, "optB88-vdW": 0.0, "RPBE": 0.0}, {"member": "Ti(CH3CH(CH3)O)4", "note": "On a nitride the model has only some of the states through which a real cycle may run, and the metal has to lose its halogens and organic ligands before it joins the film. That can decide the outcome, so a lack of growth may be false. In rev-vdW-DF2 a deposit of another composition grows at 475 to 650 °C, which doesn't count as the film. At 475 °C the solids gain 0 N for each Ti. Any metal from the precursor by itself grows at this compound face's rates, though it would soon cover the face, so such growth may be false. The precursor's carbon has no sink in the model's main runs, so any that stays shuts the face, and limits the growth by assumption. A lack of deposition by the precursor alone, or a window's upper end, is therefore no sign that it's stable. In the other limit, if its carbon can also become graphite with no barrier, which may be too easy, the precursor alone first goes on depositing at 450 °C in rev-vdW-DF2. Only bare C atoms and chains become graphite, so any other fragments can jam the face, and delay that by over 100 K.", "rev-vdW-DF2": 0.0, "r²SCAN+rVV10": 0.0, "optB88-vdW": 0.0, "RPBE": 0.0}, {"member": "Ti(N(CH3)2)2Cl2", "note": "On a nitride the model has only some of the states through which a real cycle may run, and the metal has to lose its halogens and organic ligands before it joins the film. That can decide the outcome, so a lack of growth may be false. In rev-vdW-DF2 a deposit of another composition grows at 450 to 650 °C, which doesn't count as the film. At 450 °C the solids gain 0 N for each Ti. What the precursor deposits by itself may be the film, or a solid that would soon cover the face, though it grows at this face's rates. The precursor's carbon has no sink in the model's main runs, so any that stays shuts the face, and limits the growth by assumption. A lack of deposition by the precursor alone, or a window's upper end, is therefore no sign that it's stable. In the other limit, if its carbon can also become graphite with no barrier, which may be too easy, the precursor alone first goes on depositing at 450 °C in rev-vdW-DF2. Only bare C atoms and chains become graphite, so any other fragments can jam the face, and delay that by over 100 K.", "rev-vdW-DF2": 0.0, "r²SCAN+rVV10": 0.0, "optB88-vdW": 0.0, "RPBE": 0.0}, {"member": "Ti(N(CH3)2)3Cp", "note": "At 375 °C rev-vdW-DF2 favours solid C after Ti(N(CH3)2)3Cp, by 0.66 eV an atom. The model keeps such atoms on top, for another dose to remove, so a real film may be less pure, or that solid. On a nitride the model has only some of the states through which a real cycle may run, and the metal has to lose its halogens and organic ligands before it joins the film. That can decide the outcome, so a lack of growth may be false. In rev-vdW-DF2 a deposit of another composition grows at 425 to 600 °C, which doesn't count as the film. At 425 °C the solids gain 0.28 N for each Ti. What the precursor deposits by itself may be the film, or a solid that would soon cover the face, though it grows at this face's rates. The precursor's carbon has no sink in the model's main runs, so any that stays shuts the face, and limits the growth by assumption. A lack of deposition by the precursor alone, or a window's upper end, is therefore no sign that it's stable. In the other limit, if its carbon can also become graphite with no barrier, which may be too easy, the precursor alone first goes on depositing at 425 °C in rev-vdW-DF2. Only bare C atoms and chains become graphite, so any other fragments can jam the face, and delay that by over 100 K.", "rev-vdW-DF2": 25.0, "r²SCAN+rVV10": 0.0, "optB88-vdW": 0.0, "RPBE": 0.0}, {"member": "TiBr4", "note": "On a nitride the model has only some of the states through which a real cycle may run, and the metal has to lose its halogens and organic ligands before it joins the film. That can decide the outcome, so a lack of growth may be false.", "rev-vdW-DF2": 0.0, "r²SCAN+rVV10": 0.0, "optB88-vdW": 0.0, "RPBE": 0.0}, {"member": "TiCl4", "note": "On a nitride the model has only some of the states through which a real cycle may run, and the metal has to lose its halogens and organic ligands before it joins the film. That can decide the outcome, so a lack of growth may be false.", "rev-vdW-DF2": 0.0, "r²SCAN+rVV10": 0.0, "optB88-vdW": 0.0, "RPBE": 0.0}, {"member": "TiCpCl3", "note": "On a nitride the model has only some of the states through which a real cycle may run, and the metal has to lose its halogens and organic ligands before it joins the film. That can decide the outcome, so a lack of growth may be false. The precursor's carbon has no sink in the model's main runs, so any that stays shuts the face, and limits the growth by assumption. A lack of deposition by the precursor alone, or a window's upper end, is therefore no sign that it's stable. In the other limit, if its carbon can also become graphite with no barrier, which may be too easy, the precursor alone still stops up to 650 °C in rev-vdW-DF2. Other residues, or fragments that don't reach bare C, can still shut the face, so that is no sign of stability either.", "rev-vdW-DF2": 0.0, "r²SCAN+rVV10": 0.0, "optB88-vdW": 0.0, "RPBE": 0.0}, {"member": "TiF4", "note": "On a nitride the model has only some of the states through which a real cycle may run, and the metal has to lose its halogens and organic ligands before it joins the film. That can decide the outcome, so a lack of growth may be false.", "rev-vdW-DF2": 0.0, "r²SCAN+rVV10": 0.0, "optB88-vdW": 0.0, "RPBE": 0.0}, {"member": "TiI4", "note": "On a nitride the model has only some of the states through which a real cycle may run, and the metal has to lose its halogens and organic ligands before it joins the film. That can decide the outcome, so a lack of growth may be false.", "rev-vdW-DF2": 0.0, "r²SCAN+rVV10": 0.0, "optB88-vdW": 0.0, "RPBE": 0.0}]}]}